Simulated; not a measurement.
{"title": "Ordered monolayers of R–SH (R = 11-aminoundecyl) on bare GaN(10-10)", "method": "Plane-wave PAW DFT in VASP 6.6.1, at 0 K with no vibrations. rev-vdW-DF2 relaxed the structures, and r²SCAN+rVV10, optB88-vdW and BEEF-vdW are single points on those. The three vdW-DFs use VASP's recommended PAW datasets at 500 eV, and r²SCAN+rVV10 harder ones at 600 eV. The single points have real-space projectors, a dipole correction and on a metal a finer mesh of k-points than the relaxations. Smearing is Gaussian, of 0.15 eV on a metal and otherwise 0.03, and energies are extrapolated to none. At each density, rigid molecules with extended chains were packed from random starts, the learned potential PET-MAD-S with D3 relaxed and varied the best of those, and DFT relaxed the lowest few. The free molecule is the lowest of up to four conformers, with its chain extended. A second search on the potential began from the lowest arrangements of the heads and their protons that it had found with ethyl tails. Where a layer seemed to lie too high it had a further start, which was built from a like layer with another tail or on a like face, or came from a longer search on the potential.", "known_errors": "This kind of calculation missed our marks against measured monolayers, each of which was compared at its measured density, or else at the one with the lowest energy per molecule. For 33 layers the change of work function was off by 0.5 to 0.6 eV (69 to 87%, by the functional), mostly too negative, which is about as poor as guessing one value. Only 8 of those were measured from a clean face, and there rev-vdW-DF2 was off by 0.4 eV (56%). The tilts of 22 were off by 23° (109%), mostly too large. The thicknesses of 13 were off by 18%, and the densities of 18 by 19%, both mostly too small. The energies are unchecked. A second, harder search of 55 random layers found a packing over 0.1 eV lower for 3 of them, by up to 0.3 eV (16%). It moved their changes of work function, which depend strongly on the packing, by about 0.14 eV (12%) on average, and by up to 1.6 eV. Finer k-points moved 16 layers' energies by at most 0.02 eV (0.3% on average). The layer is a perfect crystal with at most three molecules in its cell, on a flat face. So small a cell can space the heads unevenly, which overstates a layer's crowding. A real layer has disordered chains, domains and pinholes, and may rebuild the face, as thiolates do on Cu, Ag and Au by binding adatoms. The search started from the stated form of the head, with acidic protons free to move, so another form may be lower. No barrier to forming the layer, or to its falling apart, was calculated. The energies leave out the entropy that a gas loses on binding, and any solvent, so they don't by themselves say which density forms. ", "face": {"name": "bare GaN(10-10)", "made": "The slab was cut from the bulk crystal, with 4 bilayers and a bare, relaxed back. The lowest 2 are held. It keeps the lattice constants of r²SCAN+rVV10, and was relaxed again in each layer's own cell."}, "molecule": {"formula": "C₁₁H₂₅NS", "smiles": "SCCCCCCCCCCCN", "R": "11-aminoundecyl"}, "equation": "R–SH → RS* + H*", "notation": "* marks what is on the face, and a negative energy is downhill from the clean face and the gas. The H* is on one of the face's anions. A tilt is from the face's normal, and the thickness runs from the clean face's highest atom to each molecule's highest, both other than H, and is averaged over the cell's molecules. The change of work function is that of the vacuum level over the face, against that under the slab. It leaves out band bending.", "layers": [{"molecules_per_nm²": 4.06, "area_per_molecule_Å²": 24.7, "molecules_in_the_cell": 2, "k_points": "2×3", "energy_of_the_equation_per_molecule_eV": {"rev-vdW-DF2": -3.68, "r²SCAN+rVV10": -3.91, "optB88-vdW": -4.16, "BEEF-vdW": -3.2}, "energy_per_area_in_rev-vdW-DF2_eV_per_nm²": -14.9, "change_of_work_function_eV": {"rev-vdW-DF2": -1.03, "r²SCAN+rVV10": -0.98, "optB88-vdW": -1.01, "BEEF-vdW": -0.89}, "tilt_of_each_tail_degrees": [45, 47], "thickness_Å": 12.7, "gauche_bonds_within_the_cell's_tails": 0, "each_molecule's_bonds_to_the_face_Å": ["S–Ga 2.39, S–Ga 2.62", "S–Ga 2.27"], "packings_relaxed_with_the_potential": 449, "DFT's_other_packings_above_it_eV_per_molecule": [0.08, 0.17]}, {"molecules_per_nm²": 3.04, "area_per_molecule_Å²": 32.9, "molecules_in_the_cell": 1, "k_points": "3×3", "energy_of_the_equation_per_molecule_eV": {"rev-vdW-DF2": -3.68, "r²SCAN+rVV10": -3.93, "optB88-vdW": -4.14, "BEEF-vdW": -3.18}, "energy_per_area_in_rev-vdW-DF2_eV_per_nm²": -11.2, "change_of_work_function_eV": {"rev-vdW-DF2": -0.8, "r²SCAN+rVV10": -0.74, "optB88-vdW": -0.79, "BEEF-vdW": -0.67}, "tilt_of_each_tail_degrees": [57], "thickness_Å": 9.7, "gauche_bonds_within_the_cell's_tails": 0, "each_molecule's_bonds_to_the_face_Å": ["S–Ga 2.24"], "packings_relaxed_with_the_potential": 226, "DFT's_other_packings_above_it_eV_per_molecule": [0.04, 0.07, 0.12]}, {"molecules_per_nm²": 2.43, "area_per_molecule_Å²": 41.1, "molecules_in_the_cell": 2, "k_points": "2×2", "energy_of_the_equation_per_molecule_eV": {"rev-vdW-DF2": -3.57, "r²SCAN+rVV10": -3.8, "optB88-vdW": -4.02, "BEEF-vdW": -3.2}, "energy_per_area_in_rev-vdW-DF2_eV_per_nm²": -8.7, "change_of_work_function_eV": {"rev-vdW-DF2": -0.68, "r²SCAN+rVV10": -0.65, "optB88-vdW": -0.67, "BEEF-vdW": -0.58}, "tilt_of_each_tail_degrees": [65, 66], "thickness_Å": 8.5, "gauche_bonds_within_the_cell's_tails": 0, "each_molecule's_bonds_to_the_face_Å": ["S–Ga 2.26", "S–Ga 2.42, S–Ga 2.58"], "packings_relaxed_with_the_potential": 451, "DFT's_other_packings_above_it_eV_per_molecule": [0.03, 0.04, 0.09]}], "between_the_densities": {"molecules_per_nm²_with_the_lowest_energy_per_molecule": {"rev-vdW-DF2": 4.06, "r²SCAN+rVV10": 3.04, "optB88-vdW": 4.06, "BEEF-vdW": 4.06}, "one_density_is_within_0.05_eV_of_the_lowest_in_every_method": true, "energy_of_each_added_molecule_eV": {"from 2.43 to 3.04 per nm²": {"rev-vdW-DF2": -4.1, "r²SCAN+rVV10": -4.4, "optB88-vdW": -4.6, "BEEF-vdW": -3.1}, "from 3.04 to 4.06 per nm²": {"rev-vdW-DF2": -3.7, "r²SCAN+rVV10": -3.9, "optB88-vdW": -4.2, "BEEF-vdW": -3.3}}, "note": "An added molecule's energy is a small difference between two layers, which magnifies their errors several times."}, "structure_of_one_layer": {"molecules_per_nm²": 4.06, "cell_Å": [[8.376, 4.547, 0.0], [-2.469, 4.547, 0.0], [0.0, 0.0, 48.0]], "atoms_Å": ["Ga 4.11 2.42 1.25 held", "N 3.26 3.99 1.00 held", "Ga 4.36 5.29 1.80 held", "N 3.43 7.00 1.88 held", "Ga 5.57 3.05 3.78 held", "N 4.65 4.75 3.73 held", "Ga 5.75 6.06 4.62 held", "N 4.81 7.78 4.65 held", "Ga 4.51 8.35 6.50", "N 6.07 5.52 6.48", "Ga -1.24 2.27 7.45", "N -2.17 4.00 7.45", "Ga -2.47 4.57 9.28", "N -0.97 1.71 9.35", "Ga 0.16 3.02 10.29", "N -0.76 4.74 10.18", "Ga 6.90 3.93 1.25 held", "N 6.05 5.51 1.00 held", "Ga -1.23 2.26 1.80 held", "N -2.16 3.97 1.88 held", "Ga -0.01 0.02 3.78 held", "N -0.94 1.72 3.73 held", "Ga 0.16 3.03 4.62 held", "N -0.77 4.75 4.65 held", "Ga -1.07 5.32 6.52", "N 0.46 2.48 6.53", "Ga 1.56 3.80 7.47", "N 0.62 5.51 7.46", "Ga 0.39 6.10 9.35", "N 1.88 3.24 9.37", "Ga 3.00 4.66 10.15", "N 2.05 6.27 10.23", "Ga 1.32 0.90 1.25 held", "N 0.46 2.48 1.00 held", "Ga 1.56 3.78 1.80 held", "N 0.64 5.49 1.88 held", "Ga 2.78 1.54 3.78 held", "N 1.86 3.24 3.73 held", "Ga 2.95 4.55 4.62 held", "N 2.02 6.26 4.65 held", "Ga 1.71 6.82 6.51", "N 3.23 3.98 6.48", "Ga 4.35 5.31 7.35", "N 3.43 7.02 7.40", "Ga 3.06 7.54 9.27", "N 4.67 4.73 9.15", "Ga 5.66 6.02 10.20", "N 4.81 7.77 10.16", "S 4.73 4.91 12.10", "C 3.95 6.13 13.22", "C 4.86 7.13 13.91", "C 4.07 7.83 15.03", "C 4.80 8.98 15.72", "C 3.95 9.60 16.83", "C 4.61 10.77 17.55", "C 3.74 11.39 18.64", "C 4.41 12.56 19.37", "C 3.54 13.19 20.45", "C 4.25 14.34 21.17", "C 3.41 15.01 22.25", "N 4.17 16.07 22.93", "H 3.46 5.49 13.98", "H 3.15 6.63 12.65", "H 5.76 6.64 14.32", "H 5.23 7.89 13.19", "H 3.12 8.21 14.61", "H 3.79 7.07 15.79", "H 5.76 8.62 16.15", "H 5.08 9.75 14.98", "H 2.99 9.95 16.39", "H 3.67 8.82 17.57", "H 4.89 11.55 16.82", "H 5.57 10.43 18.00", "H 3.45 10.61 19.38", "H 2.78 11.73 18.19", "H 5.36 12.21 19.81", "H 4.69 13.33 18.63", "H 3.25 12.42 21.19", "H 2.60 13.56 20.01", "H 4.56 15.10 20.42", "H 5.19 13.98 21.63", "H 3.12 14.26 23.00", "H 2.46 15.37 21.78", "H 4.52 16.76 22.25", "H 3.57 16.59 23.58", "S 8.63 6.90 12.45", "C 9.36 8.40 13.23", "C 8.45 9.00 14.30", "C 9.09 10.24 14.93", "C 8.22 10.89 16.01", "C 8.88 12.11 16.65", "C 8.02 12.76 17.73", "C 8.69 13.96 18.40", "C 7.80 14.60 19.47", "C 8.42 15.79 20.20", "C 7.46 16.38 21.22", "C 8.01 17.55 22.02", "N 6.95 18.11 22.87", "H 9.57 9.16 12.45", "H 10.33 8.11 13.66", "H 7.48 9.28 13.84", "H 8.24 8.25 15.07", "H 10.06 9.97 15.38", "H 9.31 10.98 14.14", "H 7.24 11.18 15.57", "H 7.98 10.14 16.79", "H 9.85 11.81 17.08", "H 9.12 12.85 15.87", "H 7.78 12.01 18.51", "H 7.05 13.07 17.30", "H 8.94 14.72 17.63", "H 9.65 13.66 18.85", "H 6.84 14.91 19.01", "H 7.53 13.83 20.22", "H 8.73 16.56 19.47", "H 9.35 15.46 20.71", "H 7.15 15.58 21.92", "H 6.54 16.72 20.70", "H 8.36 18.34 21.34", "H 8.90 17.21 22.59", "H 6.55 17.38 23.47", "H 7.31 18.84 23.48", "H -0.94 5.08 11.14", "H 4.61 8.06 11.14"]}, "run_times": ["rev-vdW-DF2 relaxation of a molecule in VASP, with the learned potential PET-MAD-S choosing the steps, 3 runs (38 atoms): 354 to 620 s each on 32 vCPUs (AMD EPYC, Intel Xeon).", "single points of a molecule in VASP, in rev-vdW-DF2, optB88-vdW, BEEF-vdW (38 atoms): 423 s on 32 vCPUs (AMD EPYC).", "single points of a molecule in VASP, in r²SCAN+rVV10 (38 atoms): 360 s on 32 vCPUs (AMD EPYC).", "search over packings with the learned potential PET-MAD-S and D3, 12 runs (66 to 156 atoms): 314 to 1,734 s each on 32 vCPUs (AMD EPYC, Intel Xeon).", "rev-vdW-DF2 relaxation in VASP, with the learned potential PET-MAD-S choosing the steps, 14 runs (70 to 156 atoms): 305 to 3,567 s each on 32 vCPUs (AMD EPYC, Intel Xeon).", "rev-vdW-DF2 relaxation in VASP, with the learned potential PET-MAD-S choosing the steps, 6 runs (32 to 48 atoms): 283 to 820 s each on 16 vCPUs (AMD EPYC, Intel Xeon).", "single points in VASP, in rev-vdW-DF2, optB88-vdW, BEEF-vdW, 4 runs (70 to 156 atoms): 466 to 2,719 s each on 32 vCPUs (AMD EPYC, Intel Xeon).", "single points in VASP, in r²SCAN+rVV10, 6 runs (32 to 156 atoms): 1,040 to 7,572 s each on 32 vCPUs (AMD EPYC, Intel Xeon).", "single points in VASP, in rev-vdW-DF2, with spin, 3 runs (70 to 156 atoms): 273 to 3,651 s each on 32 vCPUs (AMD EPYC, Intel Xeon).", "single points in VASP, in rev-vdW-DF2, optB88-vdW, BEEF-vdW, 2 runs (32 to 48 atoms): 788 to 1,422 s each on 16 vCPUs (Intel Xeon).", "search over packings with the learned potential PET-MAD-S and D3, 6 runs (41 to 70 atoms): 248 to 435 s each on 16 vCPUs (AMD EPYC)."]}